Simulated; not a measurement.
{"formula": "Fr2LiBiBr6", "space_group": "Fm-3m", "property": "band gap", "method": {"name": "HSE06, without phonons or spin–orbit coupling, but for the values that name the coupling", "program": "dft", "known_error": "In our tests on 56 compounds of Tl, Pb or Bi, HSE06 without spin–orbit coupling missed the measured gap by 0.5 eV on average, and was usually too wide."}, "notes": ["The change that spin–orbit coupling makes to the gap is from HSE06 made self-consistent with it.", "In our tests on 16 gaps under 4 eV, HSE06 with the coupling was 0.2 eV narrower than measured on average, and it can be 1 eV narrower in an ionic crystal.", "The remaining notes are on the crystal's structure and ground state.", "Nearly all the compounds of Fr from which the hull is built are copies of like elements' compounds, so a missing competing phase is likelier than usual."], "structure": {"cell": {"a": 11.126}, "sites": [["Fr", "8c", 0.25, 0.25, 0.25], ["Li", "4a", 0, 0, 0], ["Bi", "4b", 0.5, 0.5, 0.5], ["Br", "24e", 0.2444, 0, 0]], "relaxed_in": "r²SCAN+rVV10", "starting_structure": "a guess, made by putting other elements into another crystal's structure, with its cell estimated from like compounds, by learned potentials and a fit to DFT's volumes"}, "values": {"band_gap_eV": 3.68, "gap_type": "indirect", "valence_top_at": "X", "conduction_bottom_at": "L", "least_direct_gap_eV": 4.1, "least_direct_gap_at": "L", "band_gap_with_spin_orbit_eV": 2.75, "least_direct_gap_with_spin_orbit_eV": 3.14}, "ground_state": {"method": "r²SCAN+rVV10", "program": "dft", "energy_above_hull_meV_per_atom": 0, "band_gap_eV": 3.31, "band_gap_with_spin_orbit_eV": 2.38, "magnetic_order": "none"}, "run_times": {"this_property": ["HSE06 single point with band energies, 2 runs (10 atoms, 16 k-points): 12 s (bands at 1 k-point) and 16 s (bands at 3 k-points) on 16 vCPUs (Intel Xeon).", "HSE06+SOC single point with band energies (10 atoms, 16 k-points, bands at 1 k-point): 3.7 min on 32 vCPUs (Intel Xeon).", "Together these used 2.1 vCPU-hours."]}}